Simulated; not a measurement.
{"material": "R3c Ag₃AsSe₃(11-20) on R-3m RbDyO₂(10-14)", "family": "junctions of semiconductors and insulators", "design": {"substrate": "RbDyO2", "film": "Ag3AsSe3", "fit": 1}, "method": "One abrupt interface between two stoichiometric slabs in vacuum, at 0 K, with the film strained to the substrate. Indices are on the axes of each space group's standard setting. Each crystal was relaxed beforehand in r²SCAN+rVV10 in VASP. The learned potential PET-MAD ranked its faces and endings, and with D3 chose the arrangement, and but for magnetic metals and some other magnets set the film's thinning and inner displacements and each slab's far face, which DFT holds as they are. r²SCAN+rVV10 in our DFT code (PAW, 480 eV, dipole correction) relaxed up to 6 Å on each side of the interface, and the same atoms of each slab alone, for up to three pairs of endings. The values are those of the pair with the highest work of separation less the cost of its two cuts, which is the potential's less what the bare slabs gain in DFT. Band edges are those of the unstrained bulk crystals in HSE06, plus any spin–orbit shift from r²SCAN in VASP, lined up by the atoms' potentials in each slab's middle, and followed to the interface along any field there.", "check_against_measurements": {"summary": "The valence offsets were compared with published measurements on 103 pairs, whatever face was measured, and the conduction offsets on 40, many of them derived from measured gaps. They were 0.91 and 0.93 eV off (root mean square). Half of the valence offsets were within 0.38 eV, but 19 missed by over 1 eV, and the worst by 3.9 eV. Sorted afterwards, those with a face that is said to be made neutral by a partly filled plane, or with a warning of a field, did no better than predicting no change, and those with a gap of over 6 eV were about 1.2 eV off. The work and the dipole are unchecked. About a fifth of the library was added after this comparison: most of its magnets, ordered alloys and semimetals, every crystal of over 24 atoms, and those with Pr, Nd or a noble gas.", "properties": {"valence offset": {"bar": "missed, with a mean error in a change of 0.92 eV, against a bar of 0.35 and 1.76 for predicting no change", "least_change_taken_as_resolved": "0.95 eV"}, "conduction offset": {"bar": "missed, with a mean error in a change of 0.70 eV, against a bar of 0.35 and 1.42 for predicting no change", "least_change_taken_as_resolved": "0.95 eV"}}}, "known_limit": "Where our DFT code holds a lanthanide's 4f shell in the core, it uses pslibrary's PAW files with an added f projector. That projector was set by agreement with VASP, so a repeat in VASP isn't wholly independent.", "warnings": ["The 4f electrons of Dy are held in the core, as for a trivalent atom, by pslibrary's PAW files with an added f projector that was set by agreement with VASP.", "Nothing tests how far the two crystals would react in time, or whether this interface could be grown. Other faces, endings or oxygen contents can give very different values."], "caution": "Some of these results are doubtful; see the notes after them.", "substrate": {"formula": "RbDyO2", "space_group": "R-3m", "lattice_lengths_A": [3.466, 3.466, 19.428], "face": "(10-14)", "cells_in_the_ending": 1, "outer_planes_before_relaxing": "RbDyO, O at 0.5 Å, RbDyO at 2.7 Å", "on_the_relaxed_bare_face": "each element's outermost atom lies at a depth of 0.0 Å for Rb, 0.2 Å for O and 0.5 Å for Dy", "hse06_gap_eV": 5.04, "r2scan_rvv10_gap_without_spin_orbit_coupling_eV": 4.04, "spin_orbit_coupling_included": true, "bare_ionisation_energy_eV": 4.73, "bare_electron_affinity_eV": -0.31}, "film": {"formula": "Ag3AsSe3", "space_group": "R3c", "lattice_lengths_A": [11.353, 11.353, 8.671], "face": "(11-20)", "cells_in_the_ending": 1, "outer_planes_before_relaxing": "Ag, AgSe₂ at 0.6 Å, Ag at 1.3 Å, As₂Se at 2.4 Å", "on_the_relaxed_bare_face": "each element's outermost atom lies at a depth of 0.0 Å for Se, 0.7 Å for Ag and 2.0 Å for As", "note": "The lattice lengths are the unstrained crystal's, and the bare levels the strained film's.", "hse06_gap_eV": 1.35, "r2scan_rvv10_gap_without_spin_orbit_coupling_eV": 0.9, "spin_orbit_coupling_included": true, "bare_ionisation_energy_eV": 5.08, "bare_electron_affinity_eV": 3.73}, "fit": "1 cell of Ag₃AsSe₃(11-20) on 2 of RbDyO₂(10-14), with [1-10-1] along [1-210], in 52.8 Å² and 120 atoms; the film is strained by −3.0% and −4.3% in the plane and +4.4% along its normal", "values": {"valence_offset_eV": 1.28, "conduction_offset_eV": -2.41, "work_of_separation_J_per_m2": 0.71, "shortest_distance_across_A": 2.09, "interface_dipole_eV": 1.63, "alignment": "straddling (type I), with the lower conduction edge in Ag₃AsSe₃ and the higher valence edge in Ag₃AsSe₃"}, "standard_errors": {}, "definitions": {"valence_offset_eV": "The film's valence edge less the substrate's.", "conduction_offset_eV": "The film's conduction edge less the substrate's.", "work_of_separation_J_per_m2": "The energy to part the interface into two relaxed slabs, with the film still strained.", "shortest_distance_across_A": "The shortest distance between an atom of the substrate and one of the film.", "interface_dipole_eV": "How far joining raises the film's levels against the substrate's, from where a common vacuum level puts them."}, "search": ["the learned potential PET-MAD, with D3's dispersion, relaxed 32 placings, and has a work of separation of 0.75 J/m² for this one", "RbDyO₂ ends, before relaxing and in one cell of its face, in RbDyO, O at 0.5 Å, RbDyO at 2.7 Å", "Ag₃AsSe₃ ends, before relaxing and in one cell of its face, in Ag, AgSe₂ at 0.6 Å, Ag at 1.3 Å, As₂Se at 2.4 Å", "the potential has no spin, and was given Y in place of Dy"], "other_endings": [], "bonding": "shortest distance across 2.09 Å (Ag–O, the film's atom first); contacts within 1.17 times their covalent radii and 0.7 Å of both atoms' shortest: Ag–O 1.9 per nm² at 2.09 Å, Se–Dy 1.9 per nm² at 3.26 Å, Se–Rb 5.7 per nm² at 3.35–3.65 Å, Ag–Rb 5.7 per nm² at 3.77–4.17 Å", "structure": {"cell_A": [[-6.933, 0.0, 0.0], [-3.466, -7.613, 0.0], [0.0, 0.0, 57.6]], "symbols": "O Rb Dy O O Rb Dy O O Rb Dy O O Rb Dy O O Rb Dy O O Rb Dy O O Rb Dy O O Rb Dy O O Rb Dy O O Rb Dy O O Rb Dy O O Rb Dy O O Rb Dy O O Rb Dy O O Rb Dy O O Rb Dy O Ag Ag Se Se Ag Se As As Se Ag Se Se Ag Ag Ag Ag Se Se Ag Se As As Se Ag Se Se Ag Ag Ag Ag Se Se Ag Se As As Se Ag Se Se Ag Ag Ag Ag Se Se Ag Se As As Se Ag Se Se Ag Ag", "substrate_atoms": 64, "positions_from_the_learned_potential_A": [[-3.47, -1.1, 7.42], [-5.19, -3.48, 7.13], [-5.2, -7.33, 7.68], [-3.47, -5.76, 7.79], [-5.2, -7.15, 9.86], [-3.46, -1.91, 10.07], [-3.47, -5.61, 10.07], [-5.2, -4.15, 10.35], [-3.47, -5.58, 12.4], [-5.2, -0.28, 12.65], [-5.2, -4.09, 12.65], [-3.47, -2.59, 12.9], [-5.2, -4.01, 14.96], [-3.47, -6.31, 15.21], [-3.47, -2.51, 15.21], [-5.2, -1.01, 15.46], [-3.47, -2.43, 17.51], [-5.2, -4.74, 17.76], [-5.2, -0.93, 17.76], [-3.47, -7.04, 18.01], [-5.2, -0.85, 20.06], [-3.47, -3.16, 20.31], [-3.47, -6.96, 20.31], [-5.2, -5.46, 20.56], [-3.47, -6.9, 22.61], [-5.18, -1.52, 22.93], [-5.2, -5.44, 22.88], [-3.45, -3.92, 23.16], [-5.23, -5.33, 25.11], [-6.91, -7.48, 26.31], [-6.88, -3.81, 25.32], [-5.18, -2.4, 25.47], [-6.94, -1.1, 7.42], [-1.72, -3.48, 7.13], [-8.67, -7.33, 7.68], [-6.94, -5.76, 7.79], [-8.67, -7.15, 9.86], [-6.93, -1.91, 10.07], [-6.93, -5.61, 10.07], [-8.67, -4.15, 10.35], [-6.93, -5.58, 12.4], [-1.73, -0.28, 12.65], [-8.67, -4.09, 12.65], [-6.93, -2.59, 12.9], [-8.67, -4.01, 14.96], [-6.93, -6.31, 15.21], [-6.93, -2.51, 15.21], [-1.73, -1.01, 15.46], [-6.93, -2.43, 17.51], [-8.67, -4.74, 17.76], [-1.73, -0.93, 17.76], [-6.93, -7.04, 18.01], [-1.73, -0.85, 20.06], [-6.93, -3.16, 20.31], [-6.93, -6.96, 20.31], [-8.67, -5.46, 20.56], [-6.92, -6.89, 22.58], [-1.76, -1.5, 23.06], [-8.66, -5.44, 22.91], [-6.95, -3.88, 23.14], [-8.64, -5.31, 25.17], [-3.45, -7.57, 25.78], [-3.51, -3.83, 25.38], [-1.74, -2.4, 25.81], [-5.33, -6.88, 49.82], [-5.29, -4.15, 49.44], [-2.09, -1.89, 49.84], [-7.28, -5.32, 50.47], [-6.87, -2.11, 48.39], [-9.9, -6.85, 48.55], [-3.34, -1.06, 47.98], [-8.51, -4.86, 48.44], [-4.7, -2.97, 47.3], [-4.81, -5.93, 46.98], [-1.7, -1.44, 46.19], [-7.33, -5.62, 46.38], [-9.48, -7.53, 45.94], [-6.82, -3.45, 45.11], [-2.95, -3.3, 44.8], [-2.91, -0.24, 44.3], [-4.1, -5.48, 44.14], [-5.43, -1.51, 43.97], [-8.57, -5.79, 43.48], [-1.49, -2.83, 42.38], [-5.27, -4.72, 42.15], [-7.0, -0.91, 42.21], [-6.69, -6.64, 41.99], [-3.37, -1.98, 40.89], [-3.69, -5.32, 40.41], [-5.84, -1.68, 40.22], [-8.11, -4.05, 40.08], [-8.16, -7.11, 39.57], [-4.69, -7.11, 38.87], [-4.64, -4.05, 38.37], [-2.37, -1.68, 38.22], [-7.16, -5.32, 38.04], [-6.84, -1.98, 37.55], [-3.22, -6.64, 36.46], [-3.54, -0.91, 36.23], [-8.73, -4.71, 36.29], [-4.96, -2.84, 36.07], [-5.1, -5.79, 34.97], [-1.96, -1.52, 34.48], [-7.57, -5.49, 34.3], [-6.38, -0.24, 34.15], [-6.42, -3.31, 33.65], [-2.97, -3.28, 32.91], [-2.76, -0.1, 32.48], [-4.16, -5.44, 32.18], [-5.44, -1.51, 32.13], [-8.57, -5.99, 31.83], [-1.44, -3.08, 30.4], [-5.35, -4.62, 30.19], [-7.15, -0.97, 30.48], [-6.71, -6.67, 30.07], [-3.68, -2.03, 29.83], [-4.16, -5.11, 28.18], [-5.81, -1.44, 28.53], [-1.66, -2.73, 27.9], [-9.05, -6.29, 29.03]], "relaxed_positions_A": [[-3.47, -1.1, 7.42], [-5.19, -3.48, 7.13], [-5.2, -7.33, 7.68], [-3.47, -5.76, 7.79], [-5.2, -7.15, 9.86], [-3.46, -1.91, 10.07], [-3.47, -5.61, 10.07], [-5.2, -4.15, 10.35], [-3.47, -5.58, 12.4], [-5.2, -0.28, 12.65], [-5.2, -4.09, 12.65], [-3.47, -2.59, 12.9], [-5.2, -4.01, 14.96], [-3.47, -6.31, 15.21], [-3.47, -2.51, 15.21], [-5.2, -1.01, 15.46], [-3.47, -2.43, 17.51], [-5.2, -4.74, 17.76], [-5.2, -0.93, 17.76], [-3.47, -7.04, 18.01], [-5.2, -0.85, 20.06], [-3.47, -3.16, 20.31], [-3.47, -6.96, 20.31], [-5.2, -5.46, 20.56], [-3.47, -6.89, 22.62], [-5.18, -1.52, 22.88], [-5.2, -5.43, 22.85], [-3.45, -3.9, 23.14], [-5.22, -5.3, 25.1], [-6.94, -7.49, 26.14], [-6.88, -3.8, 25.28], [-5.19, -2.37, 25.46], [-6.94, -1.1, 7.42], [-1.72, -3.48, 7.13], [-8.67, -7.33, 7.68], [-6.94, -5.76, 7.79], [-8.67, -7.15, 9.86], [-6.93, -1.91, 10.07], [-6.93, -5.61, 10.07], [-8.67, -4.15, 10.35], [-6.93, -5.58, 12.4], [-1.73, -0.28, 12.65], [-8.67, -4.09, 12.65], [-6.93, -2.59, 12.9], [-8.67, -4.01, 14.96], [-6.93, -6.31, 15.21], [-6.93, -2.51, 15.21], [-1.73, -1.01, 15.46], [-6.93, -2.43, 17.51], [-8.67, -4.74, 17.76], [-1.73, -0.93, 17.76], [-6.93, -7.04, 18.01], [-1.73, -0.85, 20.06], [-6.93, -3.16, 20.31], [-6.93, -6.96, 20.31], [-8.67, -5.46, 20.56], [-6.93, -6.88, 22.6], [-1.76, -1.5, 22.98], [-8.66, -5.44, 22.89], [-6.95, -3.87, 23.12], [-8.65, -5.28, 25.16], [-3.46, -7.53, 25.66], [-3.52, -3.8, 25.33], [-1.74, -2.37, 25.75], [-5.34, -6.91, 49.79], [-5.3, -4.17, 49.41], [-2.1, -1.91, 49.81], [-7.29, -5.35, 50.44], [-6.88, -2.13, 48.37], [-9.91, -6.88, 48.52], [-3.35, -1.09, 47.95], [-8.52, -4.88, 48.42], [-4.71, -2.99, 47.27], [-4.82, -5.96, 46.95], [-1.72, -1.46, 46.17], [-7.34, -5.64, 46.35], [-9.49, -7.55, 45.91], [-6.83, -3.47, 45.08], [-2.97, -3.33, 44.77], [-2.92, -0.26, 44.27], [-4.12, -5.51, 44.12], [-5.44, -1.54, 43.94], [-8.58, -5.81, 43.45], [-1.5, -2.86, 42.35], [-5.28, -4.74, 42.13], [-7.01, -0.93, 42.19], [-6.7, -6.67, 41.96], [-3.38, -2.01, 40.87], [-3.7, -5.35, 40.38], [-5.85, -1.71, 40.2], [-8.12, -4.07, 40.05], [-8.17, -7.14, 39.54], [-4.7, -7.13, 38.85], [-4.65, -4.07, 38.35], [-2.38, -1.7, 38.19], [-7.17, -5.34, 38.02], [-6.85, -2.0, 37.53], [-3.23, -6.66, 36.43], [-3.55, -0.93, 36.2], [-8.74, -4.74, 36.26], [-4.97, -2.86, 36.04], [-5.11, -5.81, 34.94], [-1.97, -1.54, 34.46], [-7.58, -5.51, 34.27], [-6.39, -0.27, 34.12], [-6.43, -3.33, 33.62], [-2.86, -3.2, 32.67], [-2.77, -0.14, 32.46], [-4.16, -5.41, 32.23], [-5.47, -1.53, 32.1], [-8.62, -6.08, 31.84], [-1.43, -3.05, 30.32], [-5.37, -4.64, 30.2], [-7.15, -0.94, 30.42], [-6.72, -6.69, 30.09], [-3.71, -2.1, 29.67], [-4.2, -5.16, 28.21], [-5.84, -1.4, 28.46], [-1.66, -2.67, 27.81], [-8.98, -6.15, 29.02]], "largest_force_eV_per_A": 0.052}, "notes_on_the_results": {"warnings": ["The joined cell has rearranged, moving an atom of Ag in Ag₃AsSe₃ by 1.8 Å, and another search could end elsewhere.", "In the joined cell, through much of the slab of Ag₃AsSe₃, some distances between neighbours have changed by about 0.4 Å beyond any strain, so it may no longer have the structure that is named."]}, "run_times": ["structure search with the learned potential PET-MAD and D3 (120 atoms): 192 s on 16 vCPUs (AMD EPYC).", "r²SCAN+rVV10 potentials and edges of a bulk crystal in our DFT code, 2 runs (4 to 14 atoms): 6 to 8 s each on 16 vCPUs (AMD EPYC).", "HSE06 band edges of a bulk crystal in our DFT code (4 atoms): 16 s on 16 vCPUs (AMD EPYC).", "HSE06 band edges of a bulk crystal in our DFT code (14 atoms): 40 s on 16 vCPUs (AMD EPYC).", "r²SCAN+rVV10 relaxation of a slab in our DFT code, 3 runs (56 to 120 atoms): 89 to 1,531 s each on 16 vCPUs (Intel Xeon).", "r²SCAN+rVV10 single point of a slab in our DFT code, 3 runs (56 to 120 atoms): 58 to 959 s each on 16 vCPUs (Intel Xeon)."]}